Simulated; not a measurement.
{"series": "Ru clusters on bare rutile TiO₂(110)", "what_changes": "the number of atoms", "about": "These values are gathered from the members' own records, and the series may have further members that aren't given here. A pair of members is compared in the methods that have both. The methods disagree on it if two put it in opposite orders, each by more than any stated margin, and it's otherwise too close to tell if one is within that margin. Signs are counted likewise. A percentage is null where the mean size is within the margin. Agreement between methods doesn't show that they're right.", "quantities": [{"quantity": "binding of the last atom, against a lone adatom, in eV", "methods_and_checks": ["Slab DFT in our DFT code, on the lowest flat and heaped clusters that a search with learned potentials and DFT found. Each semilocal method relaxed those, and any hybrid's or VASP's values are single points. A positive binding is a gain. One that breaks or much stretches a bond of the slab counts as reacted, and is used only where no other was found, or where most clusters react. A cluster is heaped if an atom sits on top of others, or stands over 1.2 Å above one and clearly further from the slab, so an upright one counts. Any other is called flat, and can be tilted, puckered or even three-dimensional. Either may be a saddle. This method missed our own marks against measurements. In r²SCAN+rVV10, dimers' binding on metals had a median error of 47% (0.09 eV; always guessing the measured median gives 34%), too strong in 6 of 14, with the right sign in 10 of 11 changes over 0.1 eV. Lone atoms' binding, nearly all on metals, had a median error of 26% (0.53 eV; always guessing the measured median gives 15%), too strong in 21 of 26, with the right sign in 48 of 62 changes over 0.1 eV. Whether the flat cluster of six is the lower gave the observed wetting in 50 of 59 pairs, and wrongly said 'wets' in 9 and 'does not wet' in 0, while guessing that metals alone are wetted gets 50. No nitride, silica or passivated face was among these. The search can miss a form's lowest cluster, and the slab, its mesh or a sheet's cell can be too small. A search of twice the effort from another seed, on 25 random pairs whose surface mostly stays intact, ended over 0.1 eV lower for 8 of 129 structures and as much higher for 1 (by at most 1.2 eV, or 11% of that one's binding against free atoms). It found 6 forms that the first hadn't, and missed 3. With a denser mesh (and a metal one layer thicker) or a wider sheet, the binding per atom of 12 clusters of four against free atoms moved by at most 0.09 eV (2%). Heaped less flat moved by at most 0.11 eV (10% of its mean size), but for one case whose new search missed the lowest heap, by 2.0 eV."], "members": [{"member": "2 atoms", "note": "Its own record lists doubts.", "r²SCAN+rVV10": 1.97, "PBEsol": 2.03, "rev-vdW-DF2": 1.94, "HSE06+D3(BJ)": 1.35}, {"member": "3 atoms", "note": "Its own record lists doubts.", "r²SCAN+rVV10": 1.84, "PBEsol": 1.3, "rev-vdW-DF2": 1.43}, {"member": "4 atoms", "note": "Its own record lists doubts.", "r²SCAN+rVV10": 2.1, "PBEsol": 2.69, "rev-vdW-DF2": 2.44}, {"member": "5 atoms", "note": "Its own record lists doubts.", "r²SCAN+rVV10": 2.47, "PBEsol": 2.56, "rev-vdW-DF2": 2.55}, {"member": "6 atoms", "note": "Its flat form's atoms differ in height by 0.9 Å, so that form isn't a level layer. Its own record lists doubts.", "r²SCAN+rVV10": 2.87, "PBEsol": 3.13, "rev-vdW-DF2": 3.18}], "agreement": {"margin": 0.05, "all methods": {"on_each_member's_sign": {"agree": 5, "disagree": 0}, "on_each_pair's_order": {"agree": 9, "disagree": 1}}, "PBEsol against r²SCAN+rVV10": {"on_each_member's_sign": {"agree": 5, "disagree": 0}, "on_each_pair's_order": {"agree": 9, "disagree": 1}, "mean_difference": 0.092, "mean_absolute_difference_as_percent_of_the_mean_size": 13.7, "mean_absolute_difference_in_changes_between_members_as_percent_of_their_mean_size": 96.1}, "rev-vdW-DF2 against r²SCAN+rVV10": {"on_each_member's_sign": {"agree": 5, "disagree": 0}, "on_each_pair's_order": {"agree": 10, "disagree": 0}, "mean_difference": 0.058, "mean_absolute_difference_as_percent_of_the_mean_size": 10.4, "mean_absolute_difference_in_changes_between_members_as_percent_of_their_mean_size": 71.9}}}, {"quantity": "energy per atom over the bulk metal, in eV", "methods_and_checks": ["Slab DFT in our DFT code, on the lowest flat and heaped clusters that a search with learned potentials and DFT found. Each semilocal method relaxed those, and any hybrid's or VASP's values are single points. A positive binding is a gain. One that breaks or much stretches a bond of the slab counts as reacted, and is used only where no other was found, or where most clusters react. A cluster is heaped if an atom sits on top of others, or stands over 1.2 Å above one and clearly further from the slab, so an upright one counts. Any other is called flat, and can be tilted, puckered or even three-dimensional. Either may be a saddle. This method missed our own marks against measurements. In r²SCAN+rVV10, dimers' binding on metals had a median error of 47% (0.09 eV; always guessing the measured median gives 34%), too strong in 6 of 14, with the right sign in 10 of 11 changes over 0.1 eV. Lone atoms' binding, nearly all on metals, had a median error of 26% (0.53 eV; always guessing the measured median gives 15%), too strong in 21 of 26, with the right sign in 48 of 62 changes over 0.1 eV. Whether the flat cluster of six is the lower gave the observed wetting in 50 of 59 pairs, and wrongly said 'wets' in 9 and 'does not wet' in 0, while guessing that metals alone are wetted gets 50. No nitride, silica or passivated face was among these. The search can miss a form's lowest cluster, and the slab, its mesh or a sheet's cell can be too small. A search of twice the effort from another seed, on 25 random pairs whose surface mostly stays intact, ended over 0.1 eV lower for 8 of 129 structures and as much higher for 1 (by at most 1.2 eV, or 11% of that one's binding against free atoms). It found 6 forms that the first hadn't, and missed 3. With a denser mesh (and a metal one layer thicker) or a wider sheet, the binding per atom of 12 clusters of four against free atoms moved by at most 0.09 eV (2%). Heaped less flat moved by at most 0.11 eV (10% of its mean size), but for one case whose new search missed the lowest heap, by 2.0 eV."], "members": [{"member": "2 atoms", "note": "Its own record lists doubts.", "r²SCAN+rVV10": 3.11, "PBEsol": 3.23, "rev-vdW-DF2": 3.11}, {"member": "3 atoms", "note": "Its own record lists doubts.", "r²SCAN+rVV10": 2.83, "PBEsol": 3.13, "rev-vdW-DF2": 2.95}, {"member": "4 atoms", "note": "Its own record lists doubts.", "r²SCAN+rVV10": 2.62, "PBEsol": 2.74, "rev-vdW-DF2": 2.63}, {"member": "5 atoms", "note": "Its own record lists doubts.", "r²SCAN+rVV10": 2.42, "PBEsol": 2.52, "rev-vdW-DF2": 2.41}, {"member": "6 atoms", "note": "Its flat form's atoms differ in height by 0.9 Å, so that form isn't a level layer. Its own record lists doubts.", "r²SCAN+rVV10": 2.22, "PBEsol": 2.29, "rev-vdW-DF2": 2.15}], "agreement": {"margin": 0.04, "all methods": {"on_each_member's_sign": {"agree": 5, "disagree": 0}, "on_each_pair's_order": {"agree": 10, "disagree": 0}}, "PBEsol against r²SCAN+rVV10": {"on_each_member's_sign": {"agree": 5, "disagree": 0}, "on_each_pair's_order": {"agree": 10, "disagree": 0}, "mean_difference": 0.142, "mean_absolute_difference_as_percent_of_the_mean_size": 5.4, "mean_absolute_difference_in_changes_between_members_as_percent_of_their_mean_size": 21.9}, "rev-vdW-DF2 against r²SCAN+rVV10": {"on_each_member's_sign": {"agree": 5, "disagree": 0}, "on_each_pair's_order": {"agree": 10, "disagree": 0}, "mean_difference": 0.01, "mean_absolute_difference_as_percent_of_the_mean_size": 1.6, "mean_absolute_difference_in_changes_between_members_as_percent_of_their_mean_size": 18.3}}}, {"quantity": "heaped less flat, for the whole cluster (positive if flat is lower), in eV", "methods_and_checks": ["Slab DFT in our DFT code, on the lowest flat and heaped clusters that a search with learned potentials and DFT found. Each semilocal method relaxed those, and any hybrid's or VASP's values are single points. A positive binding is a gain. One that breaks or much stretches a bond of the slab counts as reacted, and is used only where no other was found, or where most clusters react. A cluster is heaped if an atom sits on top of others, or stands over 1.2 Å above one and clearly further from the slab, so an upright one counts. Any other is called flat, and can be tilted, puckered or even three-dimensional. Either may be a saddle. This method missed our own marks against measurements. In r²SCAN+rVV10, dimers' binding on metals had a median error of 47% (0.09 eV; always guessing the measured median gives 34%), too strong in 6 of 14, with the right sign in 10 of 11 changes over 0.1 eV. Lone atoms' binding, nearly all on metals, had a median error of 26% (0.53 eV; always guessing the measured median gives 15%), too strong in 21 of 26, with the right sign in 48 of 62 changes over 0.1 eV. Whether the flat cluster of six is the lower gave the observed wetting in 50 of 59 pairs, and wrongly said 'wets' in 9 and 'does not wet' in 0, while guessing that metals alone are wetted gets 50. No nitride, silica or passivated face was among these. The search can miss a form's lowest cluster, and the slab, its mesh or a sheet's cell can be too small. A search of twice the effort from another seed, on 25 random pairs whose surface mostly stays intact, ended over 0.1 eV lower for 8 of 129 structures and as much higher for 1 (by at most 1.2 eV, or 11% of that one's binding against free atoms). It found 6 forms that the first hadn't, and missed 3. With a denser mesh (and a metal one layer thicker) or a wider sheet, the binding per atom of 12 clusters of four against free atoms moved by at most 0.09 eV (2%). Heaped less flat moved by at most 0.11 eV (10% of its mean size), but for one case whose new search missed the lowest heap, by 2.0 eV."], "members": [{"member": "3 atoms", "note": "Its own record lists doubts.", "r²SCAN+rVV10": 0.38, "PBEsol": 0.6, "rev-vdW-DF2": 0.57}, {"member": "4 atoms", "note": "Its own record lists doubts.", "r²SCAN+rVV10": -0.06, "PBEsol": -0.32, "rev-vdW-DF2": -0.04, "HSE06+D3(BJ)": 0.25}, {"member": "5 atoms", "note": "Its own record lists doubts.", "r²SCAN+rVV10": -1.14, "PBEsol": -1.7, "rev-vdW-DF2": -1.55}, {"member": "6 atoms", "note": "Its flat form's atoms differ in height by 0.9 Å, so that form isn't a level layer. Its own record lists doubts.", "r²SCAN+rVV10": -2.31, "PBEsol": -2.46, "rev-vdW-DF2": -2.61, "HSE06+D3(BJ)": -1.55}], "agreement": {"margin": 0.05, "all methods": {"on_each_member's_sign": {"agree": 3, "disagree": 1}, "on_each_pair's_order": {"agree": 6, "disagree": 0}}, "PBEsol against r²SCAN+rVV10": {"on_each_member's_sign": {"agree": 4, "disagree": 0}, "on_each_pair's_order": {"agree": 6, "disagree": 0}, "mean_difference": -0.188, "mean_absolute_difference_as_percent_of_the_mean_size": 30.6, "mean_absolute_difference_in_changes_between_members_as_percent_of_their_mean_size": 26.8}, "rev-vdW-DF2 against r²SCAN+rVV10": {"on_each_member's_sign": {"agree": 3, "disagree": 0, "too_close_to_tell": 1}, "on_each_pair's_order": {"agree": 6, "disagree": 0}, "mean_difference": -0.125, "mean_absolute_difference_as_percent_of_the_mean_size": 23.7, "mean_absolute_difference_in_changes_between_members_as_percent_of_their_mean_size": 23.2}, "HSE06+D3(BJ) against r²SCAN+rVV10": {"on_each_member's_sign": {"agree": 1, "disagree": 1}, "on_each_pair's_order": {"agree": 1, "disagree": 0}, "mean_difference": 0.535, "mean_absolute_difference_as_percent_of_the_mean_size": 45.1, "mean_absolute_difference_in_changes_between_members_as_percent_of_their_mean_size": 20.0}}}]}